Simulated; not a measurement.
{"formula": "Co2Nb9S6", "space_group": "P-62m", "property": "orbital make-up of the electronic states", "method": {"name": "r²SCAN, with Löwdin's projections of the states", "program": "our DFT code", "known_error": "In our tests on 61 crystals, our DFT code and VASP agreed within 0.05 eV on a centre and 1 point on a share nine times in ten, but another choice of orbitals often changes a share by 10 to 60% of itself, and typically moves a centre by 0.1 eV, or by 0.3 for an early metal's d and 0.7 for a metal's p."}, "notes": ["Our DFT code projects the states on free atoms' orbitals, made orthogonal by Löwdin's method, and our own script averages over energy, so counts and shares are approximate.", "A shell's centre is the mean energy of the middle 80% of its filled states, over all its element's atoms, and its marks are the means around their 10% and 90% points. Its count includes its share of the bonds, so a formally empty shell has one too.", "Energies are from the Fermi level, and states are counted down to −12 eV, or −17 for Nb 4d and S 3p. A shell may have gaps between its marks, so its centre is a mean and needn't be a level. Weight in a distant band can pull a mark far out, and the centre too.", "Densities of states are of both spins, and are converged to about 5%, except beside narrow peaks and in dips. Those at the Fermi level are averaged over about 0.1 eV, so beside a steep edge they take in its tail.", "The rest of the states lies in shells that aren't named, such as most elements' outer s, or in no orbital, as between the atoms. Most metals' empty p shells aren't projected on, so their neighbours' counts and shares take in part of that weight.", "The remaining notes are on the crystal's structure and ground state.", "r²SCAN can give a metal moments that are too large, or that the real one lacks, and can choose the wrong order."], "caution": "The crystal's structure or ground state is in some doubt; see the notes after the results.", "structure": {"cell": {"a": 10.307, "c": 3.368}, "sites": [["Co", "2c", "1/3", "2/3", 0], ["Nb", "3f", 0.4548, 0, 0], ["Nb", "6k", 0.199, 0.7375, 0.5], ["S", "3f", 0.6992, 0, 0], ["S", "3g", 0.2754, 0, 0.5]], "relaxed_in": "r²SCAN", "starting_structure": "a guess, made by putting other elements into another crystal's structure, and relaxing or resizing it with learned potentials"}, "values": {"filled_shells": {"Co 3d": {"electrons_per_atom": 7.7, "centre_eV": -2.53, "lower_mark_eV": -3.7, "upper_mark_eV": -0.9}, "Nb 4d": {"electrons_per_atom": 4.2, "centre_eV": -2.67, "lower_mark_eV": -6.5, "upper_mark_eV": -0.5}, "S 3p": {"electrons_per_atom": 4.4, "centre_eV": -4.75, "lower_mark_eV": -6.3, "upper_mark_eV": -2.2}}, "states_at_the_fermi_level_per_eV_per_atom": 0.35, "mean_states_per_eV_per_atom_in_ranges_from_the_fermi_level": {"−1.5 to 0 eV": 0.78, "−0.3 to 0 eV": 0.56, "0 to 0.3 eV": 0.27, "0 to 1.5 eV": 0.59}, "shares_at_the_fermi_level_percent": {"Nb 4d": 74, "Co 3d": 16, "S 3p": 6, "the rest": 4}, "states_at_the_fermi_level_per_eV_per_atom_of_its_element": {"Co 3d": 0.49, "Nb 4d": 0.49, "S 3p": 0.059}}, "ground_state": {"method": "r²SCAN", "program": "our DFT code", "energy_above_hull_meV_per_atom": 0, "magnetic_order": "antiferromagnetic"}, "notes_on_the_results": {"notes": ["Within 1.5 eV of the Fermi level the density of states, per eV and atom and averaged over about 0.1 eV, is highest (1.39) at −1.30 eV. It stays above half of that from −1.68 to −0.83 eV, which reaches beyond those 1.5 eV. Within 1.5 eV of the Fermi level it is lowest (0.26) at +0.25 eV.", "The remaining notes are on the crystal's structure and ground state.", "In its magnetic order, a distortion shifts atoms by up to 0.02 Å, which is averaged out in the structure that is given."]}, "run_times": {"this_property": ["Our DFT code, r²SCAN single point with density of states (34 atoms, 6×6×6 k-mesh, 11×11×11 k-mesh for the density of states, spin-polarised): 13 min on 16 vCPUs (AMD EPYC)."]}}